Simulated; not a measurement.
{"title": "Ordered monolayers of R–COOH (R = 11-hydroxyundecyl) on bare Al(111)", "method": "Plane-wave PAW DFT in VASP 6.6.1, at 0 K with no vibrations. rev-vdW-DF2 relaxed the structures, and r²SCAN+rVV10, optB88-vdW and BEEF-vdW are single points on those. The three vdW-DFs use VASP's recommended PAW datasets at 500 eV, and r²SCAN+rVV10 harder ones at 600 eV. The single points have real-space projectors, a dipole correction and on a metal a finer mesh of k-points than the relaxations. Smearing is Gaussian, of 0.15 eV on a metal and otherwise 0.03, and energies are extrapolated to none. At each density, rigid molecules with extended chains were packed from random starts, the learned potential PET-MAD-S with D3 relaxed and varied the best of those, and DFT relaxed the lowest few. The free molecule is the lowest of up to four conformers, with its chain extended.", "known_errors": "This kind of calculation missed our marks against measured monolayers, each of which was compared at its measured density, or else at the one with the lowest energy per molecule. For 33 layers the change of work function was off by 0.5 to 0.6 eV (69 to 87%, by the functional), mostly too negative, which is about as poor as guessing one value. Only 8 of those were measured from a clean face, and there rev-vdW-DF2 was off by 0.4 eV (56%). The tilts of 22 were off by 23° (109%), mostly too large. The thicknesses of 13 were off by 18%, and the densities of 18 by 19%, both mostly too small. The energies are unchecked. A second, harder search of 55 random layers found a packing over 0.1 eV lower for 3 of them, by up to 0.3 eV (16%). It moved their changes of work function, which depend strongly on the packing, by about 0.14 eV (12%) on average, and by up to 1.6 eV. Finer k-points moved 16 layers' energies by at most 0.02 eV (0.3% on average). The layer is a perfect crystal with at most three molecules in its cell, on a flat face. So small a cell can space the heads unevenly, which overstates a layer's crowding. A real layer has disordered chains, domains and pinholes, and may rebuild the face, as thiolates do on Cu, Ag and Au by binding adatoms. The search started from the stated form of the head, with acidic protons free to move, so another form may be lower. No barrier to forming the layer, or to its falling apart, was calculated. The energies leave out the entropy that a gas loses on binding, and any solvent, so they don't by themselves say which density forms. ", "face": {"name": "bare Al(111)", "made": "The slab was cut from the bulk crystal, with 4 atomic layers. The lowest 2 are held at the bulk's places. It keeps the lattice constants of r²SCAN+rVV10, and was relaxed again in each layer's own cell.", "known_error": "This slab is thin: in single points with six more planes, three layers bound 0.05 to 0.14 eV (3 to 4%) more weakly, and their changes of work function were up to 0.1 eV (8%) more negative."}, "molecule": {"formula": "C₁₂H₂₄O₃", "smiles": "OC(=O)CCCCCCCCCCCO", "R": "11-hydroxyundecyl"}, "equation": "R–COOH → RCOO* + ½ H₂", "notation": "* marks what is on the face, and a negative energy is downhill from the clean face and the gas. A tilt is from the face's normal, and the thickness runs from the clean face's highest atom to each molecule's highest, both other than H, and is averaged over the cell's molecules. The change of work function is that of the vacuum level over the face, against that under the slab.", "layers": [{"molecules_per_nm²": 4.84, "area_per_molecule_Å²": 20.7, "molecules_in_the_cell": 1, "k_points": "10×10", "energy_of_the_equation_per_molecule_eV": {"rev-vdW-DF2": -2.68, "r²SCAN+rVV10": -2.72, "optB88-vdW": -3.22, "BEEF-vdW": -2.33}, "energy_per_area_in_rev-vdW-DF2_eV_per_nm²": -13.0, "change_of_work_function_eV": {"rev-vdW-DF2": -2.46, "r²SCAN+rVV10": -2.64, "optB88-vdW": -2.4, "BEEF-vdW": -2.32}, "work_function_of_the_clean_slab_eV": {"rev-vdW-DF2": 4.32, "r²SCAN+rVV10": 4.21, "optB88-vdW": 4.26, "BEEF-vdW": 4.32}, "tilt_of_each_tail_degrees": [35], "thickness_Å": 15.0, "gauche_bonds_within_the_cell's_tails": 0, "each_molecule's_bonds_to_the_face_Å": ["O–Al 1.92, O–Al 1.93"], "packings_relaxed_with_the_potential": 64, "DFT's_other_packings_above_it_eV_per_molecule": [0.0, 0.11]}, {"molecules_per_nm²": 4.15, "area_per_molecule_Å²": 24.1, "molecules_in_the_cell": 2, "k_points": "4×9", "energy_of_the_equation_per_molecule_eV": {"rev-vdW-DF2": -2.69, "r²SCAN+rVV10": -2.68, "optB88-vdW": -3.22, "BEEF-vdW": -2.41}, "energy_per_area_in_rev-vdW-DF2_eV_per_nm²": -11.2, "change_of_work_function_eV": {"rev-vdW-DF2": -2.27, "r²SCAN+rVV10": -2.42, "optB88-vdW": -2.22, "BEEF-vdW": -2.17}, "work_function_of_the_clean_slab_eV": {"rev-vdW-DF2": 4.23, "r²SCAN+rVV10": 4.15, "optB88-vdW": 4.21, "BEEF-vdW": 4.27}, "tilt_of_each_tail_degrees": [42, 44], "thickness_Å": 13.7, "gauche_bonds_within_the_cell's_tails": 0, "each_molecule's_bonds_to_the_face_Å": ["O–Al 1.92, O–Al 1.95", "O–Al 1.92, O–Al 1.92"], "packings_relaxed_with_the_potential": 80, "DFT's_other_packings_above_it_eV_per_molecule": [0.0, 0.08]}, {"molecules_per_nm²": 3.63, "area_per_molecule_Å²": 27.6, "molecules_in_the_cell": 1, "k_points": "8×8", "energy_of_the_equation_per_molecule_eV": {"rev-vdW-DF2": -2.7, "r²SCAN+rVV10": -2.7, "optB88-vdW": -3.21, "BEEF-vdW": -2.48}, "energy_per_area_in_rev-vdW-DF2_eV_per_nm²": -9.8, "change_of_work_function_eV": {"rev-vdW-DF2": -1.25, "r²SCAN+rVV10": -1.39, "optB88-vdW": -1.21, "BEEF-vdW": -1.18}, "work_function_of_the_clean_slab_eV": {"rev-vdW-DF2": 4.27, "r²SCAN+rVV10": 4.17, "optB88-vdW": 4.23, "BEEF-vdW": 4.28}, "tilt_of_each_tail_degrees": [49], "thickness_Å": 12.5, "gauche_bonds_within_the_cell's_tails": 0, "each_molecule's_bonds_to_the_face_Å": ["O–Al 1.92, O–Al 1.93"], "packings_relaxed_with_the_potential": 75, "DFT's_other_packings_above_it_eV_per_molecule": [0.02, 0.05]}], "between_the_densities": {"molecules_per_nm²_with_the_lowest_energy_per_molecule": {"rev-vdW-DF2": 3.63, "r²SCAN+rVV10": 4.84, "optB88-vdW": 4.84, "BEEF-vdW": 3.63}, "one_density_is_within_0.05_eV_of_the_lowest_in_every_method": true, "energy_of_each_added_molecule_eV": {"from 3.63 to 4.15 per nm²": {"rev-vdW-DF2": -2.6, "r²SCAN+rVV10": -2.5, "optB88-vdW": -3.3, "BEEF-vdW": -1.9}, "from 4.15 to 4.84 per nm²": {"rev-vdW-DF2": -2.7, "r²SCAN+rVV10": -3.0, "optB88-vdW": -3.3, "BEEF-vdW": -1.9}}, "note": "An added molecule's energy is a small difference between two layers, which magnifies their errors several times."}, "structure_of_one_layer": {"molecules_per_nm²": 4.84, "cell_Å": [[-4.23, -2.442, 0.0], [0.0, -4.885, 0.0], [0.0, 0.0, 42.0]], "atoms_Å": ["Al -2.82 -3.26 1.00 held", "Al -1.41 -4.07 3.30 held", "Al -0.02 0.03 5.70", "Al -2.85 -3.27 7.91", "Al -1.41 -0.81 1.00 held", "Al 0.00 -1.63 3.30 held", "Al -2.82 -4.91 5.70", "Al -1.44 -0.80 8.21", "Al 0.00 -3.26 1.00 held", "Al -2.82 -1.63 3.30 held", "Al -1.36 -2.42 5.77", "Al -0.01 -3.27 8.27", "O -0.23 -3.04 10.17", "C -0.88 -2.09 10.73", "O -1.36 -1.08 10.11", "C -1.20 -2.21 12.20", "C -1.49 -0.89 12.90", "C -2.04 -1.09 14.32", "C -2.35 0.22 15.03", "C -2.95 0.04 16.43", "C -3.27 1.35 17.13", "C -3.88 1.17 18.52", "C -4.21 2.49 19.21", "C -4.83 2.32 20.60", "C -5.15 3.65 21.27", "C -5.79 3.48 22.63", "O -6.05 4.79 23.17", "H -2.09 -2.87 12.24", "H -0.39 -2.78 12.69", "H -2.22 -0.33 12.29", "H -0.58 -0.28 12.93", "H -1.32 -1.68 14.92", "H -2.96 -1.70 14.27", "H -3.05 0.82 14.41", "H -1.42 0.83 15.11", "H -2.25 -0.56 17.05", "H -3.87 -0.57 16.35", "H -3.96 1.95 16.50", "H -2.34 1.96 17.22", "H -3.20 0.58 19.15", "H -4.81 0.57 18.43", "H -4.89 3.08 18.57", "H -3.28 3.10 19.29", "H -5.75 1.72 20.51", "H -4.14 1.74 21.24", "H -5.83 4.25 20.63", "H -4.22 4.24 21.38", "H -6.74 2.91 22.54", "H -5.12 2.91 23.30", "H -6.63 4.69 23.95"]}, "run_times": ["rev-vdW-DF2 relaxation of a molecule in VASP, with the learned potential PET-MAD-S choosing the steps, 3 runs (39 atoms): 444 to 536 s each on 32 vCPUs (AMD EPYC).", "single points of a molecule in VASP, in rev-vdW-DF2, optB88-vdW, BEEF-vdW (39 atoms): 585 s on 32 vCPUs (AMD EPYC).", "single points of a molecule in VASP, in r²SCAN+rVV10 (39 atoms): 527 s on 32 vCPUs (AMD EPYC).", "rev-vdW-DF2 relaxation of a molecule in VASP, with the learned potential PET-MAD-S choosing the steps (2 atoms): 160 s on 8 vCPUs (AMD EPYC).", "single points of a molecule in VASP, in rev-vdW-DF2, optB88-vdW, BEEF-vdW (2 atoms): 206 s on 8 vCPUs (AMD EPYC).", "single points of a molecule in VASP, in r²SCAN+rVV10 (2 atoms): 183 s on 8 vCPUs (AMD EPYC).", "search over packings with the learned potential PET-MAD-S and D3, 2 runs (50 to 54 atoms): 246 to 397 s each on 16 vCPUs (AMD EPYC).", "rev-vdW-DF2 relaxation in VASP, with the learned potential PET-MAD-S choosing the steps, 11 runs (12 to 50 atoms): 493 to 1,747 s each on 16 vCPUs (AMD EPYC, Intel Xeon).", "single points in VASP, in rev-vdW-DF2, optB88-vdW, BEEF-vdW, 6 runs (12 to 50 atoms): 534 to 1,444 s each on 16 vCPUs (AMD EPYC, Intel Xeon).", "single points in VASP, in r²SCAN+rVV10, 6 runs (12 to 104 atoms): 706 to 3,139 s each on 32 vCPUs (AMD EPYC, Intel Xeon).", "single points in VASP, in rev-vdW-DF2, with spin (50 atoms): 621 s on 16 vCPUs (AMD EPYC).", "search over packings with the learned potential PET-MAD-S and D3 (104 atoms): 944 s on 32 vCPUs (AMD EPYC).", "rev-vdW-DF2 relaxation in VASP, with the learned potential PET-MAD-S choosing the steps, 6 runs (54 to 104 atoms): 578 to 2,815 s each on 32 vCPUs (AMD EPYC, Intel Xeon).", "single points in VASP, in rev-vdW-DF2, optB88-vdW, BEEF-vdW, 4 runs (54 to 104 atoms): 944 to 2,117 s each on 32 vCPUs (AMD EPYC, Intel Xeon).", "single points in VASP, in rev-vdW-DF2, with spin, 2 runs (54 to 104 atoms): 449 to 1,154 s each on 32 vCPUs (AMD EPYC)."]}